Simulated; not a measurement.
{"formula": "Hf4GeN2", "space_group": "Cmcm", "property": "Bader charges", "method": {"name": "r²SCAN, with Bader's analysis of the density", "program": "our DFT code", "known_error": "In our tests on over 100 crystals, our DFT code's and VASP's mean charges of an element differed by 0.01 e in the median, and by about 0.3 e at most, in perchlorates, where our DFT code's match a calculation with all the electrons."}, "notes": ["Sites are numbered by element in the order of the structure's list, and are given only where an element's atoms differ by 0.05 e or more.", "A Bader charge is not an oxidation state: in a salt it's usually smaller, and in an alloy it also counts how the atoms share the space.", "Our own script averages the atoms' charges, and gives any maximum of the density on a bond between two like atoms of a non-metal or metalloid to those atoms.", "Electrons between the atoms, as in an electride, count as an atom's unless the density has a maximum there.", "The values leave out spin–orbit coupling."], "values": {"mean_charges_e": {"Hf": 1.48, "Ge": -1.9, "N": -2.0}, "charges_of_unlike_sites_e": {"Hf1": 1.68, "Hf2": 1.23, "Hf3": 1.5}, "mean_basin_volumes_Å3": {"Hf": 14.1, "Ge": 23.1, "N": 12.4}}, "structure": {"cell": {"a": 3.399, "b": 10.841, "c": 11.316}, "sites": [["Hf", "4a", 0, 0, 0], ["Hf", "4c", 0, 0.4216, 0.25], ["Hf", "8f", 0, 0.267, 0.6079], ["Ge", "4c", 0, 0.1069, 0.25], ["N", "8f", 0, 0.3656, 0.0627]], "relaxed_in": "r²SCAN", "starting_structure": "a guess, made by putting other elements into a known structure and scaling its cell"}, "ground_state": {"method": "r²SCAN", "program": "our DFT code", "energy_above_hull_meV_per_atom": 90, "magnetic_order": "none"}, "run_times": {"this_property": ["Our DFT code, r²SCAN single point with Bader charges (14 atoms, 450 k-points): 26 s on 16 vCPUs (AMD EPYC)."]}}